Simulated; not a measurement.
{"formula": "ZnAu2Br4", "space_group": "I-42m", "property": "effective masses", "method": {"name": "r²SCAN+rVV10 without spin–orbit coupling or phonons, as the bare bands' conductivity masses, averaged over each edge's carriers at 300 K", "program": "The DFT code and BoltzTraP2 26.3.1"}, "notes": ["A carrier's mass is the harmonic mean over directions.", "The distance to the next band is the least at one k-point, among the states within 0.1 eV of the edge.", "Spin–orbit coupling on its heavy atoms can change the masses markedly.", "Spin–orbit coupling splits a degenerate valence top, and can make the holes' density-of-states mass lighter.", "The remaining notes are on the crystal's structure and ground state.", "With spin–orbit coupling a gap in r²SCAN+rVV10 is usually too narrow, so it needn't be nearer the real one than the gap without."], "caution": "Some of these results are doubtful; see the notes after them.", "values": {"electron_mass_mₑ": 0.23, "electron_masses_by_direction_mₑ": {"in the ab plane": 0.22, "along c": 0.26}, "electron_density_of_states_mass_mₑ": 0.22, "effective_density_of_conduction_states_at_300_K_per_cm3": 2.6e+18, "conduction_bottom_at": "Γ", "distance_to_the_next_conduction_band_eV": 3.12, "hole_mass_mₑ": 1.6, "hole_masses_by_direction_mₑ": {"in the ab plane": 1.6, "along c": 1.6}, "hole_density_of_states_mass_mₑ": 2.4, "effective_density_of_valence_states_at_300_K_per_cm3": 9.1e+19, "valence_top_at": "Γ", "distance_to_the_next_valence_band_eV": 0.0}, "structure": {"cell": {"a": 5.813, "c": 11.652}, "sites": [["Au", "4d", 0, 0.5, 0.25], ["Zn", "2a", 0, 0, 0], ["Br", "8i", 0.2538, 0.2538, 0.1054]], "relaxed_in": "r²SCAN+rVV10", "starting_structure": "a guess, made by putting other elements into a structure that a learned potential had relaxed, and scaling its cell"}, "ground_state": {"method": "r²SCAN+rVV10", "program": "dft", "energy_above_hull_meV_per_atom": 200, "magnetic_order": "none"}, "notes_on_the_results": {"notes": ["Two bands meet at the valence top, to within 5 meV.", "The gap of these bands, 1.00 eV, is well under HSE06's with spin–orbit coupling, 1.78, so a light band's mass is probably too light.", "The remaining notes are on the crystal's structure and ground state.", "In our tests on compounds of Rh, Ir, Pd, Pt or Au with oxygen or a halogen, so narrow a gap in r²SCAN+rVV10 was typically 45 to 65% narrower than HSE06's, which may itself be too wide."], "on_the_method": {"known_error": "These bands' gap is far from HSE06's, which our tests don't cover, and a light band's mass can then be off by a factor of two or more."}}, "run_times": {"this_property": ["r²SCAN+rVV10 single point with band energies, 2 runs (7 atoms, 147 k-points): 18 s (bands at 30 k-points) and 22 s (bands at 49 k-points) on 4 vCPUs (Intel Xeon).", "r²SCAN+rVV10 single point with band energies, 4 runs (7 atoms, 147 k-points): from 10 s (bands at 153 k-points) to 26 s (bands at 320 k-points) on 16 vCPUs (Intel Xeon), summing to 65 s.", "BoltzTraP2, band interpolation and Boltzmann transport (7 atoms, 3 bands, 466 irreducible k-points): 9 s on 4 vCPUs (AMD EPYC).", "Together these used 21 vCPU-minutes."]}}